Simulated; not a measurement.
{"material": "amorphous Ge₃₆Sb₁₉Te₄₅", "family": "chalcogenide glasses", "design": {"Ge": 36, "As": 0, "Sb": 19, "Si": 0, "Ga": 0, "chalcogens": {"Te": 100}}, "nominal_atomic_percent": {"Ge": 36, "Sb": 19, "Te": 45.0}, "method": "One small cell of this glass, which a learned potential quenched from the melt. r²SCAN-D3 in the DFT code relaxed the atoms without spin, in a cell whose volume the potential had set, and HSE06 was run on the result. A gap lies between a cell's highest filled and lowest empty levels at Γ. The gap without tail states leaves about four orbitals per hundred atoms out of each band. The formation energy is from the elements' crystals, with no correction. The quench is many orders of magnitude faster than any real melt's, and the glass has no hydrogen or pores, so a deposited film may be denser or lighter. This composition may crystallise or unmix when it is really melted. In tests r²SCAN-D3 lowered the potential's resting cells by 20 to 75 meV/atom, so the potential's structures are approximate.", "check_against_measurements": "None of these values has been checked against measurements.", "atoms_in_the_cell": {"Ge": 30, "Sb": 16, "Te": 37}, "shows_crystalline_order": false, "formation_energy_ev_per_atom": 0.046, "r2scan_gap_ev": 0.491, "r2scan_gap_without_tail_states_ev": 1.015, "hse06_gap_ev": 0.714, "hse06_gap_without_tail_states_ev": 1.281, "relaxation": {"converged": true, "steps": 12, "energy_change_ev": -2.262, "largest_force_left_ev_per_angstrom": 0.055}, "structure_from_the_learned_potential": {"cubic_cell_side_angstrom": 13.787, "positions_angstrom": {"Ge": [[3.888, 9.09, 7.381], [2.598, 8.291, 3.898], [0.226, 0.165, 6.364], [3.121, 6.829, 7.902], [4.997, 12.327, 9.328], [12.886, 3.886, 5.014], [13.494, 13.273, 8.795], [4.369, 2.336, 1.897], [5.499, 0.822, 5.078], [10.411, 10.731, 0.406], [8.519, 7.317, 10.858], [8.325, 9.245, 3.457], [12.084, 12.556, 3.184], [1.949, 13.523, 3.867], [8.327, 2.848, 4.083], [7.117, 13.579, 9.207], [1.587, 6.225, 11.83], [8.85, 6.081, 0.937], [2.005, 10.663, 7.153], [11.865, 0.035, 13.227], [11.411, 4.768, 12.259], [0.159, 4.18, 2.651], [0.622, 7.692, 13.711], [8.659, 9.458, 12.772], [5.429, 5.879, 5.212], [7.743, 4.812, 2.693], [10.652, 2.691, 5.256], [4.714, 5.508, 9.289], [11.24, 6.653, 1.66], [13.189, 5.032, 8.781]], "Sb": [[13.746, 10.613, 8.931], [10.959, 0.454, 9.023], [3.695, 12.743, 11.636], [7.728, 10.347, 6.859], [0.638, 1.183, 0.136], [7.127, 2.388, 9.928], [4.342, 12.061, 4.574], [4.879, 8.921, 12.205], [5.837, 9.784, 9.025], [3.497, 2.773, 11.623], [2.427, 10.18, 11.326], [9.686, 10.014, 8.965], [1.352, 10.301, 0.219], [3.813, 9.148, 1.244], [10.087, 6.238, 7.145], [9.197, 12.428, 10.491]], "Te": [[1.003, 7.283, 9.39], [8.369, 6.675, 4.481], [10.041, 13.241, 1.374], [6.989, 0.907, 2.847], [2.121, 3.685, 0.718], [0.194, 4.0, 11.307], [11.851, 7.559, 12.989], [6.654, 11.239, 12.429], [0.625, 2.761, 6.859], [11.307, 0.094, 5.565], [10.201, 3.454, 7.753], [10.989, 9.406, 2.695], [11.682, 3.883, 1.167], [0.312, 6.928, 2.446], [12.255, 11.351, 12.339], [1.027, 10.347, 4.733], [1.336, 0.391, 10.716], [4.467, 2.866, 8.816], [11.063, 6.786, 9.802], [7.745, 13.192, 6.689], [5.124, 8.903, 5.04], [4.259, 5.69, 11.919], [6.633, 3.211, 6.079], [7.346, 8.254, 1.002], [5.366, 11.429, 1.933], [12.689, 6.361, 5.924], [11.685, 10.374, 7.033], [5.161, 5.122, 2.562], [3.259, 13.028, 7.41], [7.048, 6.474, 8.635], [3.149, 2.148, 4.331], [8.399, 5.055, 12.359], [13.456, 1.133, 2.844], [2.521, 5.888, 5.534], [2.817, 13.435, 1.158], [10.659, 1.729, 11.552], [5.992, 1.639, 12.399]]}}, "structure_relaxed_by_dft": {"cubic_cell_side_angstrom": 13.787, "positions_angstrom": {"Ge": [[3.802, 9.058, 7.388], [2.81, 7.836, 3.748], [13.701, 0.201, 6.088], [3.158, 6.762, 7.963], [4.681, 12.391, 9.122], [13.023, 3.925, 4.993], [13.278, 13.089, 8.511], [4.681, 2.466, 1.954], [5.79, 0.863, 5.18], [10.078, 11.034, 0.301], [8.505, 7.093, 10.902], [8.163, 9.417, 3.241], [11.938, 12.896, 3.14], [2.506, 13.009, 3.886], [8.417, 3.191, 4.146], [6.942, 13.473, 9.162], [1.598, 6.063, 11.914], [8.961, 6.242, 0.753], [1.808, 10.465, 6.936], [12.271, 13.569, 13.029], [11.428, 4.711, 12.54], [0.084, 3.874, 2.551], [0.809, 7.805, 13.746], [8.271, 9.883, 12.606], [5.503, 5.85, 5.29], [7.927, 5.142, 2.71], [10.691, 3.0, 5.234], [4.818, 5.475, 9.297], [11.291, 6.733, 1.92], [12.987, 4.71, 8.818]], "Sb": [[13.539, 10.444, 8.723], [10.766, 0.315, 8.998], [3.297, 13.031, 11.347], [7.621, 10.095, 7.145], [0.774, 1.054, 0.114], [6.957, 2.336, 9.661], [4.992, 11.944, 4.679], [4.577, 9.173, 12.399], [5.571, 9.87, 9.151], [3.608, 2.73, 11.89], [2.094, 10.427, 11.604], [9.568, 9.947, 9.227], [1.452, 10.785, 0.601], [3.917, 9.483, 1.456], [10.322, 6.541, 7.155], [9.052, 12.441, 10.564]], "Te": [[1.044, 7.084, 9.454], [8.52, 6.958, 4.483], [10.304, 13.681, 1.106], [7.449, 1.051, 3.036], [2.477, 3.65, 0.726], [0.105, 3.92, 11.564], [11.993, 7.458, 13.137], [6.09, 11.567, 12.432], [0.468, 2.652, 6.993], [10.97, 0.358, 5.413], [10.235, 3.74, 7.732], [10.792, 9.704, 2.447], [11.39, 3.825, 1.497], [0.484, 6.758, 2.338], [12.013, 11.051, 12.244], [1.042, 9.76, 4.549], [0.866, 0.472, 10.42], [4.322, 2.88, 8.712], [11.15, 6.734, 9.903], [7.874, 12.878, 6.812], [5.037, 8.959, 5.08], [4.343, 5.573, 11.936], [6.613, 3.367, 6.117], [7.27, 8.299, 0.88], [5.804, 11.624, 2.016], [12.856, 6.413, 5.899], [11.313, 10.25, 6.989], [5.266, 5.163, 2.649], [2.918, 12.915, 7.154], [7.18, 6.342, 8.624], [3.408, 1.891, 4.26], [8.109, 4.9, 12.418], [0.056, 1.03, 2.904], [2.739, 5.493, 5.732], [3.024, 13.23, 0.971], [11.019, 1.593, 11.521], [6.178, 1.709, 12.378]]}}, "run_times": ["a learned potential's quench at 0.5 K/ps in LAMMPS, 4 melts to a run, 4 runs (400 atoms): 6,710 to 6,941 s each on 4 vCPUs (AMD EPYC).", "a learned potential's quench of 6 small cells in LAMMPS (83 atoms): 172 s on 4 vCPUs (AMD EPYC).", "r²SCAN-D3 relaxation, 6 runs (77 to 83 atoms): 175 to 499 s each on 16 vCPUs (Intel Xeon).", "r²SCAN-D3 single point, 6 runs (77 to 83 atoms): 14 to 25 s each on 16 vCPUs (Intel Xeon).", "HSE06 single point, 6 runs (77 to 83 atoms): 44 to 78 s each on 16 vCPUs (Intel Xeon)."]}